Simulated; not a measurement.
{"film": "amorphous In–Ga–Zn oxide (In:Ga:Zn = 3:1:1)", "defect": "one added O", "series": "Added O atoms in amorphous In–Ga–Zn oxide (In:Ga:Zn = 3:1:1), from site to site", "method": "Plane-wave PAW DFT in our DFT code, at the one k-point (¼, ¼, ¼) and at the film's own fixed lattice. r²SCAN found the structures, with the middle of a smooth cutoff at 330 eV in the searches and then at 540 eV. HSE06, DD-PBE0 and HISS are single points at those structures, at 510 eV. DD-PBE0 has 1/ε∞ = 0.26 of exact exchange, by the film's calculated ε∞, and HISS is a double range-separated hybrid. An even number of electrons was relaxed without spin, and then tested for a lower magnetic state in r²SCAN, but in the hybrids only at a peroxide's saddles with a narrow gap. \"HSE06, relaxed\" is no single point, but has each structure converged again in HSE06. At each charge DFT relaxed starting structures about the site. Where a first round of those gave a form of the wanted sort, with an even number of electrons, a learned potential proposed more. The lowest form of that sort was taken, which needn't be the lowest in the cell. Where hops were searched, it then settled, step by step, into any lower minimum that it reaches with its charge kept, either over less than 0.2 eV or, if that minimum is no hop away, by a way no higher than its lowest hop. The film wasn't annealed about it. At −2 the added O is an oxide ion like the rest, and is taken to be the one that is left over when all O are matched to the perfect film's sites by the least movement. At 0 two O are bonded, as a peroxide. The first starts lay within about 3.5 Å of the chosen O, and were followed wherever they relaxed to. The charge −1, which has one hole within 4.2 Å of the added O, was searched from their forms. A single hole counts as trapped if two atoms have at least 0.45 of its spin in r²SCAN, by Hirshfeld's moments. r²SCAN tends to spread a hole, and to distort the film too little about it. It may find none where a hybrid would, and the hybrids' single points may bind one too weakly. That, or a missed form, would make the correlation energy U too low. So a hole was also relaxed in HSE06 directly, with the metals pushed back from one O near the defect, and the spin set there. It began from r²SCAN's lowest minimum, or from the form with no hole, and r²SCAN's starts may include its result. In \"HSE06, relaxed\", levels and comparisons between sites take the lower of the two forms, unless that hole went over 4.2 Å away. Where it's over 0.1 eV the lower, those comparisons leave out the other methods' values that involve this charge, as a film's means always do. They leave out those values in every method where HSE06's hole didn't stay at the defect, and r²SCAN's lies over 0.2 eV above one that spread or went elsewhere. A hop moves the defect by over 1.5 Å, or changes which anions are bonded to each other. It keeps its charge all the way, and in r²SCAN has a barrier back of at least 0.15 eV. Ways on which the charge leaves for a band weren't aimed at, and don't count. An oxide ion often moves by pushing on the next, so any O within 3 Å of it may make that move. But where the spare's own place moves no more than 1.5 Å, it's called a rearrangement, and isn't ranked among the ion's hops. A peroxide's paths were searched without spin, so a lower one on which its two holes part would be missed. A hop's barrier is r²SCAN's highest saddle over the start, with no zero-point energy or correction for images. Where it has several, those within 0.1 eV of that one were tested too, and some lower ones, as where its prefactor is large. So was every saddle at which a peroxide's bond is over 1.6 Å long, or shared with a third O, as the hybrids raise those. Its rate adds the waiting time over any of them that lengthens the wait by a quarter or more in some method. An untested one may still be the slowest. A rate is along that one way, and counts no time in any minimum but the start. A hop's end may fall further. A single hop may be undone, so these aren't the activation energies of diffusion. Climbing-image nudged elastic bands (NEBs) ran towards the likeliest neighbouring minima. A saddle was sought at each hump, and any that converged was relaxed down both sides, until saddles, or NEBs with no hump, joined the two ends, or a few rounds had run. The lowest hops found are given, with each sort of end in turn. Rates are from harmonic transition-state theory with quantum modes and no thermal expansion, times Skodje and Truhlar's tunnelling factor for a parabolic barrier. A prefactor is one saddle's rate divided by exp(−barrier/kT), so it includes the zero-point energy, which the barrier leaves out. Every method's rate has r²SCAN's prefactor, in which any other mode within 15 cm⁻¹ of zero counts as 15. The modes are the whole cell's, at the lower cutoff. Structures and charges are r²SCAN's. A way that was still unjoined after a few rounds of NEBs was dropped, unless those put it under every joined hop, in which case more were run. In, Ga and Zn count as bonded to O, F or N within 2.65, 2.35 and 2.5 Å, and to Cl within 0.35 more. Two anions are bonded within 2.1 Å, or 2.3 with Cl. A metal's count of O leaves out an added O₂. Its bond to O is broken or made if it passes that length by 0.15 Å on both sides.", "film's_making": "The film is modelled by 8 cubic, periodic and stoichiometric cells of 168 atoms, with no surface and no hydrogen of their own. A learned potential cooled each from a melt, at 10 K/ps from 1,900 to 700 K, at no pressure. r²SCAN relaxed the cells to zero pressure, though a cube keeps a shear stress of about 1 GPa, and aged them: it put a vacancy (neutral, and +2) or a proton at each O, or a hydride beside each metal atom, relaxed, undid that and relaxed again, and kept any form that was over 0.04 eV lower with no O–O or metal–metal bond. A wider search can still find lower ones. A sputtered or ALD film isn't made so, and its structure may differ.", "known_errors": "At 14 sites of seven such defects in two compositions, r²SCAN's search was repeated with about twice the starts and paths. Two, of F and Cl in an O's place, found lower starts and hadn't ended. Of the others' 14 lowest barriers, eight stayed within 0.05 eV, and six fell, by 3 to 23%, so a lower hop is often missed. Converged again in cells four times as large, in r²SCAN at the lower cutoff, 13 barriers moved by 0.06 eV (root mean square; 4% of their mean), and one of them by about 20%. Another, which moves 26 atoms, didn't converge there. At the same structures, 94 r²SCAN barriers, none of them O₂'s, differed in VASP by 0.05 eV (root mean square; 4% of their mean), and the oxide ion's by 9%. Against the RPA at the same structures, 131 barriers of F, Cl, N₂ and the oxide ion differed by 8% in r²SCAN, 4% in HSE06, 5% in DD-PBE0 and 14% in HISS (root mean squares, over their mean of 1.3 eV). But 31 of a peroxide were on average 5% under the RPA's in r²SCAN, and 28% over it in HSE06, 33% in DD-PBE0 and 55% in HISS. These defects' prefactors weren't tested, and nor was the harmonic approximation.", "lab_check": "We know of no measured barrier or rate that is surely this defect's, so these values are unchecked.", "cell": {"atoms": "In42 Ga14 Zn14 O98", "side_Å": 12.91, "film's_density_g/cm³": 6.27}, "site": "cell 7, site 113, an O that was chosen at random, apart from its cell's others", "charges": [{"charge": "−2", "start": {"it_is": "an oxide ion", "its_anions": [{"atom": "O", "its_metals_(and_how_many_O_each_has)": "Ga at 1.96 Å (5 O), Zn at 2.23 Å (5 O), In at 2.23 Å (6 O), In at 2.23 Å (6 O)", "Bader_charge_e": -1.3}]}, "other_charges'_lowest_forms,_with_electrons_at_the_conduction_edge": {"0": {"away_Å": 2.6, "over_this_start,_with_that_move_but_no_barrier_eV": {"r²SCAN": 0.81, "HSE06": 0.92, "DD-PBE0": 1.6, "HISS": 1.68, "HSE06, relaxed": 1.01}}, "−1": {"away_Å": 0.3, "over_this_start,_with_that_move_but_no_barrier_eV": {"r²SCAN": 0.88, "HSE06": 1.23, "DD-PBE0": 1.57, "HISS": 1.71, "HSE06, relaxed": 1.26}}}, "search": "43 relaxations at neighbouring places, 32 NEBs and 24 saddles, some of which may be the same", "hops": [{"hop": "the spare oxide ion moves on", "the_spare's_place_moves,_whichever_O_takes_it,_by_Å": 1.61, "saddles_on_the_way": 2, "film's_change": {"furthest_move": "O by 1.61 Å", "move_over_0.5_Å": "8 O, 1 Ga and 1 In", "bonds_broken": "3 In–O, 1 Ga–O and 1 Zn–O", "bonds_made": "4 In–O and 2 Ga–O"}, "saddle": {"its_unstable_mode_moves_most": "O", "moving_O's_metals": "Ga at 1.95 Å (6 O), In at 2.01 Å (5 O), In at 2.16 Å (7 O)", "atoms_within_3.5_Å_of_the_moving_O_xyz": "O 0.00 0.00 0.00; Ga -1.19 0.23 1.52; In 1.83 0.06 0.83; In -1.02 -0.99 -1.63; O -2.27 -0.74 0.27; O 0.51 0.47 2.53; O 0.89 -2.28 -1.26; O 2.01 1.16 -1.62; In -0.12 -2.79 0.72; O -1.76 2.37 0.93; O 1.68 -1.94 1.75; O -1.95 1.06 -2.23; O -1.04 -1.80 2.43; Zn -1.90 2.66 -1.02; O 0.97 3.27 0.50", "imaginary_wavenumber_cm⁻¹": 51}, "end": {"it_is": "an oxide ion", "its_anions": [{"atom": "O", "its_metals_(and_how_many_O_each_has)": "Ga at 2.00 Å (5 O), In at 2.03 Å (6 O), In at 2.13 Å (6 O), In at 2.34 Å (7 O)", "Bader_charge_e": -1.27}]}, "end_over_the_start_eV": {"r²SCAN": 0.7, "HSE06": 0.66, "DD-PBE0": 0.67, "HISS": 0.68, "HSE06, relaxed": 0.61}, "barrier_eV": {"r²SCAN": 0.91, "HSE06": 0.96, "DD-PBE0": 0.98, "HISS": 1.18, "HSE06, relaxed": 0.94}, "barrier's_range_across_methods": {"eV": 0.27, "percent_of_their_mean": 27}, "zero-point_change_eV": -0.06, "rates": {"100 °C": {"prefactor_THz": 410.0, "log10_of_the_rate_per_second": {"r²SCAN": 2.3, "HSE06": 1.6, "DD-PBE0": 1.4, "HISS": -1.3, "HSE06, relaxed": 1.9}, "range_in_decades": 3.6}, "250 °C": {"prefactor_THz": 340.0, "log10_of_the_rate_per_second": {"r²SCAN": 5.8, "HSE06": 5.3, "DD-PBE0": 5.1, "HISS": 3.2, "HSE06, relaxed": 5.5}, "range_in_decades": 2.6}, "400 °C": {"prefactor_THz": 320.0, "log10_of_the_rate_per_second": {"r²SCAN": 7.7, "HSE06": 7.3, "DD-PBE0": 7.2, "HISS": 5.7, "HSE06, relaxed": 7.4}, "range_in_decades": 2.0}}}, {"hop": "the spare oxide ion moves on", "the_spare's_place_moves,_whichever_O_takes_it,_by_Å": 3.88, "saddles_on_the_way": 3, "film's_change": {"furthest_move": "O by 1.76 Å", "move_over_0.5_Å": "7 O, 2 Ga and 1 In", "bonds_broken": "7 In–O, 1 Ga–O and 3 Zn–O", "bonds_made": "7 In–O, 2 Ga–O and 1 Zn–O"}, "saddle": {"its_unstable_mode_moves_most": "O", "moving_O's_metals": "In at 1.98 Å (6 O), In at 2.09 Å (6 O), In at 2.10 Å (6 O)", "atoms_within_3.5_Å_of_the_moving_O_xyz": "O 0.00 0.00 0.00; In 1.69 0.71 0.76; In -1.96 -0.72 0.12; In 0.56 -0.64 -1.92; O -1.73 0.82 -1.53; Ga -0.45 2.33 -1.21; O -1.01 -2.14 -1.40; O 2.50 0.14 -1.24; O 1.83 -1.82 1.14; O 0.61 0.81 2.78; O 1.40 2.56 -0.58; O -2.45 0.52 1.83; O -1.37 2.89 0.30; O -1.56 -2.26 1.70; O 0.32 1.63 -2.78; In -1.04 2.11 2.29; Ga 0.32 -2.81 1.83", "imaginary_wavenumber_cm⁻¹": 71}, "end": {"it_is": "an oxide ion", "its_anions": [{"atom": "O", "its_metals_(and_how_many_O_each_has)": "Ga at 1.80 Å (4 O), Ga at 1.97 Å (5 O), In at 2.18 Å (6 O)", "Bader_charge_e": -1.33}]}, "end_over_the_start_eV": {"r²SCAN": 0.9, "HSE06": 0.8, "DD-PBE0": 0.8, "HISS": 0.8, "HSE06, relaxed": 0.79}, "barrier_eV": {"r²SCAN": 1.14, "HSE06": 1.14, "DD-PBE0": 1.15, "HISS": 1.28, "HSE06, relaxed": 1.13}, "barrier's_range_across_methods": {"eV": 0.15, "percent_of_their_mean": 12}, "zero-point_change_eV": -0.04, "rates": {"100 °C": {"prefactor_THz": 69.0, "log10_of_the_rate_per_second": {"r²SCAN": -1.6, "HSE06": -1.6, "DD-PBE0": -1.8, "HISS": -3.4, "HSE06, relaxed": -1.5}, "range_in_decades": 2.0}, "250 °C": {"prefactor_THz": 65.0, "log10_of_the_rate_per_second": {"r²SCAN": 2.8, "HSE06": 2.8, "DD-PBE0": 2.7, "HISS": 1.5, "HSE06, relaxed": 2.9}, "range_in_decades": 1.4}, "400 °C": {"prefactor_THz": 63.0, "log10_of_the_rate_per_second": {"r²SCAN": 5.2, "HSE06": 5.3, "DD-PBE0": 5.2, "HISS": 4.2, "HSE06, relaxed": 5.3}, "range_in_decades": 1.1}}}], "barriers_of_the_other_hops_that_were_found,_in_r²SCAN_at_the_lower_cutoff_eV": [1.2, 1.34, 1.35, 1.4, 1.78], "notes": ["While its hops were searched, it settled 0.21 eV under the first search's lowest form, in r²SCAN, and they start from there.", "In r²SCAN and HSE06, another charge's lowest form lies under the top of every hop that was found, so it may sooner change its charge. Doing so in place may take more."]}, {"charge": "0", "start": {"it_is": "a peroxide ion", "bonds": ["O–O at 1.457 Å"], "its_anions": [{"atom": "O", "its_metals_(and_how_many_O_each_has)": "Zn at 1.97 Å (4 O), Ga at 2.04 Å (5 O)", "Bader_charge_e": -0.68}, {"atom": "O", "its_metals_(and_how_many_O_each_has)": "In at 2.09 Å (6 O), In at 2.19 Å (5 O)", "Bader_charge_e": -0.7}]}, "other_charges'_lowest_forms,_with_electrons_at_the_conduction_edge": {"−1": {"away_Å": 2.6, "over_this_start,_with_that_move_but_no_barrier_eV": {"r²SCAN": 0.07, "HSE06": 0.31, "DD-PBE0": -0.02, "HISS": 0.02, "HSE06, relaxed": 0.25}}, "−2": {"away_Å": 2.6, "over_this_start,_with_that_move_but_no_barrier_eV": {"r²SCAN": -0.81, "HSE06": -0.92, "DD-PBE0": -1.6, "HISS": -1.68, "HSE06, relaxed": -1.01}}}, "search": "36 relaxations at neighbouring places, 12 NEBs and 14 saddles, some of which may be the same", "hops": [{"hop": "the O–O bond passes to another pair of O", "saddles_on_the_way": 1, "film's_change": {"furthest_move": "O by 1.43 Å", "move_over_0.5_Å": "2 O", "bonds_broken": "1 In–O and 1 Ga–O", "bonds_made": "1 In–O"}, "saddle": {"its_unstable_mode_moves_most": "O", "bonds": ["O–O at 1.821 Å", "O–O at 1.912 Å"], "its_anions": [{"atom": "O", "its_metals_(and_how_many_O_each_has)": "In at 2.09 Å (4 O), In at 2.10 Å (6 O), In at 2.19 Å (5 O)", "Bader_charge_e": -1.02}, {"atom": "O", "its_metals_(and_how_many_O_each_has)": "Ga at 1.96 Å (4 O), Zn at 2.01 Å (5 O), In at 2.21 Å (6 O)", "Bader_charge_e": -1.06}, {"atom": "O", "its_metals_(and_how_many_O_each_has)": "In at 2.23 Å (5 O), Zn at 2.39 Å (5 O)", "Bader_charge_e": -0.62}], "moving_O's_metals": "In at 2.23 Å (5 O), Zn at 2.39 Å (5 O)", "atoms_within_3.5_Å_of_the_moving_O_xyz": "O 0.00 0.00 0.00; O -1.60 0.84 -0.20; O 1.76 -0.73 -0.20; In -0.17 -0.46 2.17; Zn 1.17 -0.26 -2.07; In 2.43 1.22 0.61; O 0.01 1.48 -2.49; In -2.50 -0.78 -1.39; O 1.12 1.24 2.45; Ga 1.89 -2.50 0.63; O 0.94 -2.19 2.16; In -1.46 2.50 -1.46; O -1.36 -2.53 -1.54; O -2.14 -0.38 2.49; In -2.90 1.22 1.41; O 1.71 2.96 -0.48", "imaginary_wavenumber_cm⁻¹": 311}, "end": {"it_is": "a peroxide ion", "bonds": ["O–O at 1.488 Å"], "its_anions": [{"atom": "O", "its_metals_(and_how_many_O_each_has)": "In at 2.14 Å (4 O), In at 2.15 Å (6 O), In at 2.27 Å (5 O)", "Bader_charge_e": -0.79}, {"atom": "O", "its_metals_(and_how_many_O_each_has)": "In at 2.22 Å (5 O)", "Bader_charge_e": -0.62}]}, "end_over_the_start_eV": {"r²SCAN": 0.81, "HSE06": 0.89, "DD-PBE0": 0.9, "HISS": 0.97}, "barrier_eV": {"r²SCAN": 1.1, "HSE06": 1.48, "DD-PBE0": 1.52, "HISS": 1.84, "HSE06, relaxed": 1.47}, "barrier's_range_across_methods": {"eV": 0.74, "percent_of_their_mean": 50}, "zero-point_change_eV": -0.08, "rates": {"100 °C": {"prefactor_THz": 290.0, "log10_of_the_rate_per_second": {"r²SCAN": -0.4, "HSE06": -5.6, "DD-PBE0": -6.0, "HISS": -10.4, "HSE06, relaxed": -5.3}, "range_in_decades": 10.0}, "250 °C": {"prefactor_THz": 220.0, "log10_of_the_rate_per_second": {"r²SCAN": 3.7, "HSE06": 0.1, "DD-PBE0": -0.3, "HISS": -3.4, "HSE06, relaxed": 0.2}, "range_in_decades": 7.1}, "400 °C": {"prefactor_THz": 190.0, "log10_of_the_rate_per_second": {"r²SCAN": 6.0, "HSE06": 3.2, "DD-PBE0": 2.9, "HISS": 0.5, "HSE06, relaxed": 3.3}, "range_in_decades": 5.5}}, "notes": ["At the end, relaxing in HSE06 led to another structure, with a move of 0.8 Å, so that has no value."]}], "barriers_of_the_other_hops_that_were_found,_in_r²SCAN_at_the_lower_cutoff_eV": [1.29, 1.37, 1.47, 1.54, 1.59, 1.9, 2.11], "notes": ["r²SCAN's search also met a minimum 0.15 eV under the start, with the defect 3.6 Å away and 3 of the atoms moved by over 0.5 Å.", "In r²SCAN, HSE06, DD-PBE0, HISS and relaxed HSE06, another charge's lowest form lies under the top of every hop that was found, so it may sooner change its charge in a film that has free electrons. Doing so in place may take more."]}], "note_on_the_runs": "A run of rough relaxations has up to four, with the time of all and the steps of the longest.", "run_times": ["rough r²SCAN relaxations of a search, in our DFT code, 21 runs (169 atoms): 221 to 2,945 s each on 4 vCPUs (AMD EPYC, Intel Xeon).", "rough r²SCAN bands, with their saddles and descents, in our DFT code, 44 runs (169 atoms): 201 to 5,602 s each on 4 vCPUs (AMD EPYC, Intel Xeon).", "r²SCAN saddle search and single point, in our DFT code, 3 runs (169 atoms): 537 to 846 s each on 8 vCPUs (Intel Xeon).", "single points in HSE06, DD-PBE0, HISS, with the search for lower states, in our DFT code, 6 runs (169 atoms): 42 to 60 s each on one H100.", "HSE06 saddle search and single point, in our DFT code, 3 runs (169 atoms): 33 to 56 s each on one H100.", "r²SCAN relaxation and single point, in our DFT code, 3 runs (169 atoms): 337 to 749 s each on 8 vCPUs (Intel Xeon).", "HSE06 relaxation and single point, in our DFT code, 3 runs (169 atoms): 24 to 28 s each on one H100.", "the whole cell's rough r²SCAN force constants, by finite differences, in our DFT code, 5 runs (169 atoms): 210 to 258 s each on one H100."]}